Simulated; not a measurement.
{"property": "segregation of a dopant, solute or vacancy to a planar fault", "host": "ZnO", "host_structure": "wurtzite", "fault": "inversion domain boundary of the type IDB* on (1 0 -1 0)", "guest": "Ag on a site of Zn, at a charge of −1", "series": ["Guests on sites of Zn at the inversion domain boundary of the type IDB* on (1 0 -1 0) in wurtzite ZnO"], "definition": "A segregation energy is that of the cell with the guest at a site, less that with it at the reference, 7.5 Å from the fault's middle. A negative one means that the fault binds the guest. The two elements change places across the boundary, and one side is shifted by c/2, so that as built no like atoms bond. The cell has a uniform background of opposite charge, and no free carriers. The record is for this charge alone, which needn't be the stable one.", "method": "r²SCAN, with plane waves and PAW, in a fixed periodic cell of 288 sites, in which the faults lie 17 Å apart and the guest 9.7 Å from its images. The learned potential PET-MAD, which knows no charge, relaxed 24 starts, with the guest or its neighbours pushed off each site. r²SCAN relaxed every atom, from each ideal site, shaken and without symmetry. The plane waves faded out smoothly about a cutoff of 540 eV, with Gaussian smearing of 0.01 eV, and energies are taken to zero width. The k-mesh was 2×2×1, shifted off Γ. The DFT code's search for lower electronic states ran on each final structure, and included magnetic ones. HSE06 and PBEsol repeated the main sites as single points on r²SCAN's structures, at 510 and 510 eV. The structures were scaled by 0.999 for PBEsol, which brings the pure host to that functional's own volume. There is no spin–orbit coupling, and no vibration or temperature. Neighbours are listed out to 2.40 Å, or to 1.22 times the nearest one's distance if that is more.", "known_errors": "No segregation energy has been checked against a measurement. Wider or longer cells moved ten guests' energies by 0.003 eV (3%) on average, and at most by 0.019. A search with about three times the starts, and harder shakes, changed one of 32 cases drawn at random by over 0.01 eV: an interstitial H, by 0.08. None of those guests had a lone pair.", "segregation_energy_on_the_site_nearest_the_fault's_middle_eV": {"r2SCAN": -0.149, "HSE06": -0.128, "PBEsol": -0.147}, "agreement": "The methods agree on the sign. They span 0.021, or 15% of their mean size.", "sites": [{"height_ang": -0.99, "segregation_energy_eV": {"r2SCAN": -0.149, "HSE06": -0.128, "PBEsol": -0.147}, "r2SCAN": {"without_the_guest": {"neighbours_ang": "2 O at 1.951, 1 O at 1.969, 1 O at 2.029", "bader_charge_e": 1.29}, "neighbours_ang": "1 O at 2.207, 2 O at 2.245", "move_off_the_site_ang": 0.23, "bader_charge_e": 0.54, "gap_on_a_mesh_that_misses_the_band_edges_eV": 1.09}}, {"height_ang": -1.89, "segregation_energy_eV": {"r2SCAN": 0.192, "HSE06": 0.199, "PBEsol": 0.177}, "r2SCAN": {"without_the_guest": {"neighbours_ang": "2 O at 1.952, 2 O at 1.980", "bader_charge_e": 1.3}, "neighbours_ang": "1 O at 2.271, 2 O at 2.279, 1 O at 2.290", "move_off_the_site_ang": 0.19, "bader_charge_e": 0.56, "gap_on_a_mesh_that_misses_the_band_edges_eV": 0.95}}, {"height_ang": -3.77, "segregation_energy_eV": {"r2SCAN": -0.026}, "r2SCAN": {"without_the_guest": {"neighbours_ang": "2 O at 1.969, 2 O at 1.976", "bader_charge_e": 1.29}, "neighbours_ang": "2 O at 2.287, 2 O at 2.305", "move_off_the_site_ang": 0.14, "bader_charge_e": 0.55, "gap_on_a_mesh_that_misses_the_band_edges_eV": 1.11}}, {"height_ang": -4.7, "segregation_energy_eV": {"r2SCAN": 0.019}, "r2SCAN": {"without_the_guest": {"neighbours_ang": "3 O at 1.970, 1 O at 1.979", "bader_charge_e": 1.29}, "neighbours_ang": "2 O at 2.285, 2 O at 2.300", "move_off_the_site_ang": 0.11, "bader_charge_e": 0.55, "gap_on_a_mesh_that_misses_the_band_edges_eV": 1.06}}, {"height_ang": -6.57, "segregation_energy_eV": {"r2SCAN": -0.007}, "r2SCAN": {"without_the_guest": {"neighbours_ang": "3 O at 1.970, 1 O at 1.978", "bader_charge_e": 1.29}, "neighbours_ang": "1 O at 2.283, 1 O at 2.288, 2 O at 2.300", "move_off_the_site_ang": 0.1, "bader_charge_e": 0.55, "gap_on_a_mesh_that_misses_the_band_edges_eV": 1.09}}, {"height_ang": -7.5, "role": "the reference", "stands_at_eV": 0.0, "r2SCAN": {"without_the_guest": {"neighbours_ang": "3 O at 1.970, 1 O at 1.979", "bader_charge_e": 1.29}, "neighbours_ang": "2 O at 2.284, 2 O at 2.301", "move_off_the_site_ang": 0.1, "bader_charge_e": 0.55, "gap_on_a_mesh_that_misses_the_band_edges_eV": 1.09}}], "clean_fault_r2SCAN": {"energy_mJ_per_m2": 167, "expansion_along_the_normal_ang": 0.059, "volume_for_each_site_ang3": 11.85}, "perfect_crystal_r2SCAN": {"space_group": "P6_3mc (186)", "unstrained_cell_to_which_the_indices_refer": {"a_ang": 3.236, "b_ang": 3.236, "c_ang": 5.212, "alpha": 90.0, "beta": 90.0, "gamma": 120.0}, "bulk_modulus_at_fixed_shape_and_sites_GPa": 150, "unstrained_gap_eV": 1.26}, "structures_r2SCAN": {"about": "The atoms are those nearest the guest, in Å from it, with z along the fault's normal.", "cell_ang": [[9.707, 0.0, 0.0], [0.0, 10.423, 0.0], [0.0, 0.0, 33.743]], "at_a_height_of_-0.99_ang": ["Ag 0.000 0.000 0.000", "O 0.000 -0.303 2.186", "O -1.805 0.556 -1.214", "O 1.805 0.556 -1.214", "O 0.000 -2.732 -0.004", "Zn 0.000 -2.233 1.853", "Zn -1.606 2.484 -1.072", "Zn 1.606 2.484 -1.072", "O 0.000 3.150 -0.188", "Zn 3.224 -0.139 -0.145", "Zn -3.224 -0.139 -0.145", "Zn -1.641 0.463 2.786", "Zn 1.641 0.463 2.786", "Zn -1.622 -2.777 -1.042", "Zn 1.622 -2.777 -1.042", "Zn -1.628 -0.179 -2.969", "Zn 1.628 -0.179 -2.969", "Zn 0.000 3.057 1.762"], "at_the_reference": ["Ag 0.000 0.000 0.000", "O 0.001 -2.283 0.080", "O 0.001 0.856 -2.119", "O 1.813 0.828 1.150", "O -1.812 0.829 1.151", "Zn 0.001 -2.535 -1.826", "Zn -1.647 -2.541 1.035", "Zn 1.648 -2.541 1.035", "Zn -1.629 0.091 -2.755", "Zn 1.631 0.091 -2.756", "Zn -3.221 0.098 0.077", "Zn 3.222 0.098 0.077", "Zn 0.001 2.754 -1.787", "Zn -1.627 0.089 2.901", "Zn 1.628 0.089 2.901", "Zn -1.609 2.738 1.012", "Zn 1.610 2.738 1.012", "O 0.001 3.385 0.074"]}, "run_times": ["r²SCAN relaxation of the perfect crystal, in the DFT code (4 atoms): 13 s on 8 vCPUs (AMD EPYC).", "a search of a boundary's structures on the learned potential PET-MAD (48 atoms): 48 s on 16 vCPUs (Intel Xeon).", "r²SCAN relaxation of a fault, with single points of it and of the perfect crystal, in the DFT code (48 atoms): 242 s on 16 vCPUs (AMD EPYC).", "a search of a guest's sites and forms on the learned potential PET-MAD (288 atoms): 174 s on 16 vCPUs (AMD EPYC).", "r²SCAN runs of the wide cell without a guest, in the DFT code, 2 runs (288 atoms): 27 to 182 s each on 16 vCPUs (AMD EPYC, Intel Xeon).", "r²SCAN relaxation and single point of a guest at one site, in the DFT code, 6 runs (288 atoms): 972 to 2,750 s each on 16 vCPUs (AMD EPYC, Intel Xeon).", "HSE06 single points on r²SCAN's structures, in the DFT code (288 atoms): 125 s on one H100.", "PBEsol search for the perfect crystal's volume, in the DFT code (4 atoms): 4 s on 8 vCPUs (AMD EPYC).", "PBEsol single points on r²SCAN's structures, in the DFT code, 3 runs (288 atoms): 674 to 902 s each on 16 vCPUs (AMD EPYC, Intel Xeon 6975P-C)."]}